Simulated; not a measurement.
{"series": "Paramagnetic pairs with Ge on a site of La in hexagonal La₂O₃, at the charge +1", "what_changes": "its partner (a small v is a vacancy)", "about": "These values are gathered from the members' own records, and the series may have further members that aren't given here. A pair of members is compared in the methods that have both. The methods disagree on it if two put it in opposite orders, each by more than any stated margin, and it's otherwise too close to tell if one is within that margin. Signs are counted likewise. A percentage is null where the mean size is within the margin. Agreement between methods doesn't show that they're right.", "quantities": [{"quantity": "the principal hyperfine coupling of ¹³⁹La, for the shell and along the axis where it's largest in HSE06, in MHz", "methods_and_checks": ["These are calculated by DFT in VASP, in HSE06, a dielectric-dependent PBE0, r²SCAN and PBEsol, all at HSE06's static structure, with no spin–orbit coupling. Even in the hybrids, a small isotropic part can be off by tens of per cent or more for that reason, as each record's tests on radicals show. Each cell has one k-point. For the same spin density a coupling goes as 1/S. Against measured couplings, HSE06's median error in size was 7% for nuclei other than transition-metal guests' own, which passed our check, and 39% for those, which missed it: d³ and d⁵ ions were too small, and the d⁷ and d⁸ ions of Co, Ni and Cu too large."], "members": [{"member": "F_O, S = 1/2", "note": "on site 1 of O's 2 kinds (6 La at a mean 2.73 Å in the crystal); never the lowest charge", "HSE06": 18.5, "DD-PBE0": 18.9, "r²SCAN": 19.0, "PBEsol": 23.5}, {"member": "Ge_La, S = 1/2", "note": "never the lowest charge", "HSE06": 20.6, "DD-PBE0": 21.3, "r²SCAN": 22.7, "PBEsol": 27.5}, {"member": "H_i, S = 1/2", "note": "never the lowest charge", "HSE06": 18.4, "DD-PBE0": 18.9, "r²SCAN": 19.2, "PBEsol": 24.4}, {"member": "N_O, S = 1/2", "note": "on site 2 of O's 2 kinds (4 La at a mean 2.39 Å in the crystal); never the lowest charge", "HSE06": 71.0, "DD-PBE0": 70.3, "r²SCAN": 76.9, "PBEsol": 56.4}, {"member": "Si_La, S = 1/2", "note": "never the lowest charge", "HSE06": 20.8, "DD-PBE0": 21.5, "r²SCAN": 22.9, "PBEsol": 27.7}], "agreement": {"margin": 1.0, "all methods": {"on_each_member's_sign": {"agree": 5, "disagree": 0}, "on_each_pair's_order": {"agree": 8, "disagree": 0, "too_close_to_tell": 2}}, "DD-PBE0 against HSE06": {"on_each_member's_sign": {"agree": 5, "disagree": 0}, "on_each_pair's_order": {"agree": 8, "disagree": 0, "too_close_to_tell": 2}, "mean_difference": 0.32, "mean_absolute_difference_as_percent_of_the_mean_size": 2.0, "mean_absolute_difference_in_changes_between_members_as_percent_of_their_mean_size": 2.9}, "r²SCAN against HSE06": {"on_each_member's_sign": {"agree": 5, "disagree": 0}, "on_each_pair's_order": {"agree": 8, "disagree": 0, "too_close_to_tell": 2}, "mean_difference": 2.28, "mean_absolute_difference_as_percent_of_the_mean_size": 7.6, "mean_absolute_difference_in_changes_between_members_as_percent_of_their_mean_size": 11.3}, "PBEsol against HSE06": {"on_each_member's_sign": {"agree": 5, "disagree": 0}, "on_each_pair's_order": {"agree": 8, "disagree": 0, "too_close_to_tell": 2}, "mean_difference": 2.04, "mean_absolute_difference_as_percent_of_the_mean_size": 26.4, "mean_absolute_difference_in_changes_between_members_as_percent_of_their_mean_size": 41.8}}}, {"quantity": "the principal hyperfine coupling of ¹⁷O, for the shell and along the axis where it's largest in HSE06, in MHz", "methods_and_checks": ["These are calculated by DFT in VASP, in HSE06, a dielectric-dependent PBE0, r²SCAN and PBEsol, all at HSE06's static structure, with no spin–orbit coupling. Even in the hybrids, a small isotropic part can be off by tens of per cent or more for that reason, as each record's tests on radicals show. Each cell has one k-point. For the same spin density a coupling goes as 1/S. Against measured couplings, HSE06's median error in size was 7% for nuclei other than transition-metal guests' own, which passed our check, and 39% for those, which missed it: d³ and d⁵ ions were too small, and the d⁷ and d⁸ ions of Co, Ni and Cu too large."], "members": [{"member": "F_O, S = 1/2", "note": "on site 1 of O's 2 kinds (6 La at a mean 2.73 Å in the crystal); never the lowest charge", "HSE06": -146.0, "DD-PBE0": -145.0, "r²SCAN": -147.0, "PBEsol": -131.0}, {"member": "Ge_La, S = 1/2", "note": "never the lowest charge", "HSE06": -93.1, "DD-PBE0": -92.6, "r²SCAN": -98.1, "PBEsol": -83.6}, {"member": "H_i, S = 1/2", "note": "never the lowest charge", "HSE06": -151.0, "DD-PBE0": -150.0, "r²SCAN": -153.0, "PBEsol": -135.0}, {"member": "N_O, S = 1/2", "note": "on site 2 of O's 2 kinds (4 La at a mean 2.39 Å in the crystal); never the lowest charge", "HSE06": -62.7, "DD-PBE0": -63.2, "r²SCAN": -74.0, "PBEsol": -73.9}, {"member": "Si_La, S = 1/2", "note": "never the lowest charge", "HSE06": -91.6, "DD-PBE0": -91.1, "r²SCAN": -96.7, "PBEsol": -82.3}], "agreement": {"margin": 1.0, "all methods": {"on_each_member's_sign": {"agree": 5, "disagree": 0}, "on_each_pair's_order": {"agree": 10, "disagree": 0}}, "DD-PBE0 against HSE06": {"on_each_member's_sign": {"agree": 5, "disagree": 0}, "on_each_pair's_order": {"agree": 10, "disagree": 0}, "mean_difference": 0.5, "mean_absolute_difference_as_percent_of_the_mean_size": 0.6, "mean_absolute_difference_in_changes_between_members_as_percent_of_their_mean_size": 1.5}, "r²SCAN against HSE06": {"on_each_member's_sign": {"agree": 5, "disagree": 0}, "on_each_pair's_order": {"agree": 10, "disagree": 0}, "mean_difference": -4.88, "mean_absolute_difference_as_percent_of_the_mean_size": 4.5, "mean_absolute_difference_in_changes_between_members_as_percent_of_their_mean_size": 10.3}, "PBEsol against HSE06": {"on_each_member's_sign": {"agree": 5, "disagree": 0}, "on_each_pair's_order": {"agree": 10, "disagree": 0}, "mean_difference": 7.72, "mean_absolute_difference_as_percent_of_the_mean_size": 11.2, "mean_absolute_difference_in_changes_between_members_as_percent_of_their_mean_size": 26.0}}}]}